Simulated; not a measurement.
{"series": "Re clusters on bare Si(100), with buckled dimers (p(2×2))", "what_changes": "the number of atoms", "about": "These values are gathered from the members' own records, and the series may have further members that aren't given here. A pair of members is compared in the methods that have both. The methods disagree on it if two put it in opposite orders, each by more than any stated margin, and it's otherwise too close to tell if one is within that margin. Signs are counted likewise. A percentage is null where the mean size is within the margin. Agreement between methods doesn't show that they're right.", "quantities": [{"quantity": "energy per atom over the bulk metal, in eV", "methods_and_checks": ["Slab DFT in our DFT code, on the lowest flat and heaped clusters that a search with learned potentials and DFT found. Each semilocal method relaxed those, and any hybrid's or VASP's values are single points. A positive binding is a gain. One that breaks or much stretches a bond of the slab counts as reacted, and is used only where no other was found, or where most clusters react. A cluster is heaped if an atom sits on top of others, or stands over 1.2 Å above one and clearly further from the slab, so an upright one counts. Any other is called flat, and can be tilted, puckered or even three-dimensional. Either may be a saddle. This method missed our own marks against measurements. In r²SCAN+rVV10, dimers' binding on metals had a median error of 47% (0.09 eV; always guessing the measured median gives 34%), too strong in 6 of 14, with the right sign in 10 of 11 changes over 0.1 eV. Lone atoms' binding, nearly all on metals, had a median error of 26% (0.53 eV; always guessing the measured median gives 15%), too strong in 21 of 26, with the right sign in 48 of 62 changes over 0.1 eV. Whether the flat cluster of six is the lower gave the observed wetting in 50 of 59 pairs, and wrongly said 'wets' in 9 and 'does not wet' in 0, while guessing that metals alone are wetted gets 50. No nitride, silica or passivated face was among these. The search can miss a form's lowest cluster, and the slab, its mesh or a sheet's cell can be too small. A search of twice the effort from another seed, on 25 random pairs whose surface mostly stays intact, ended over 0.1 eV lower for 8 of 129 structures and as much higher for 1 (by at most 1.2 eV, or 11% of that one's binding against free atoms). It found 6 forms that the first hadn't, and missed 3. With a denser mesh (and a metal one layer thicker) or a wider sheet, the binding per atom of 12 clusters of four against free atoms moved by at most 0.09 eV (2%). Heaped less flat moved by at most 0.11 eV (10% of its mean size), but for one case whose new search missed the lowest heap, by 2.0 eV."], "members": [{"member": "2 atoms", "note": "The cluster that the energies use lies wholly beneath the slab's top layer, so they say nothing of how the metal binds to this surface or wets it. The surface reacts, and a lower structure may well have been missed.", "r²SCAN+rVV10": 1.22, "PBEsol": 0.88}, {"member": "3 atoms", "note": "The cluster that the energies use lies wholly beneath the slab's top layer, so they say nothing of how the metal binds to this surface or wets it. The surface reacts, and a lower structure may well have been missed.", "r²SCAN+rVV10": 1.02, "PBEsol": 0.7, "rev-vdW-DF2": 1.1}], "agreement": {"margin": 0.04, "all methods": {"on_each_member's_sign": {"agree": 2, "disagree": 0}, "on_each_pair's_order": {"agree": 1, "disagree": 0}}, "PBEsol against r²SCAN+rVV10": {"on_each_member's_sign": {"agree": 2, "disagree": 0}, "on_each_pair's_order": {"agree": 1, "disagree": 0}, "mean_difference": -0.33, "mean_absolute_difference_as_percent_of_the_mean_size": 29.5, "mean_absolute_difference_in_changes_between_members_as_percent_of_their_mean_size": 10.0}}}]}